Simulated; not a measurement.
{"formula": "MnSbTe", "space_group": "P2_1/c", "property": "orbital make-up of the electronic states", "method": {"name": "r²SCAN+rVV10, with Löwdin's projections of the states", "program": "our DFT code", "known_error": "In our tests on 61 crystals, our DFT code and VASP agreed within 0.05 eV on a centre and 1 point on a share nine times in ten, but another choice of orbitals often changes a share by 10 to 60% of itself, and typically moves a centre by 0.1 eV, or by 0.3 for an early metal's d and 0.7 for a metal's p."}, "notes": ["Our DFT code projects the states on free atoms' orbitals, made orthogonal by Löwdin's method, and our own script averages over energy, so counts and shares are approximate.", "A shell's centre is the mean energy of the middle 80% of its filled states, over all its element's atoms, and its marks are the means around their 10% and 90% points. Its count includes its share of the bonds, so a formally empty shell has one too.", "Energies are from the Fermi level, and states are counted down to −12 eV, or −17 for Sb 5s, Sb 5p, Te 5s and Te 5p. A shell may have gaps between its marks, so its centre is a mean and needn't be a level. Weight in a distant band can pull a mark far out, and the centre too.", "Densities of states are of both spins, and are converged to about 5%, except beside narrow peaks and in dips. Those at the Fermi level are averaged over about 0.1 eV, so beside a steep edge they take in its tail.", "The rest of the states lies in shells that aren't named, such as most elements' outer s, or in no orbital, as between the atoms. Most metals' empty p shells aren't projected on, so their neighbours' counts and shares take in part of that weight.", "These states are calculated without spin–orbit coupling, which would split Sb 5p and Te 5p.", "The remaining notes are on the crystal's structure and ground state.", "r²SCAN+rVV10 can give a metal moments that are too large, or that the real one lacks, and can choose the wrong order.", "r²SCAN's large moments on Mn made several metals' volumes over 5% too large in our tests."], "values": {"filled_shells": {"Mn 3d": {"electrons_per_atom": 5.4, "centre_eV": -3.73, "lower_mark_eV": -4.7, "upper_mark_eV": -2.0}, "Sb 5s": {"electrons_per_atom": 1.8, "centre_eV": -9.35, "lower_mark_eV": -11.5, "upper_mark_eV": -4.9}, "Sb 5p": {"electrons_per_atom": 3.5, "centre_eV": -3.03, "lower_mark_eV": -6.1, "upper_mark_eV": -1.0}, "Te 5s": {"electrons_per_atom": 1.8, "centre_eV": -11.95, "lower_mark_eV": -12.8, "upper_mark_eV": -8.0}, "Te 5p": {"electrons_per_atom": 4.5, "centre_eV": -3.52, "lower_mark_eV": -5.9, "upper_mark_eV": -1.4}}, "states_at_the_fermi_level_per_eV_per_atom": 0.25, "mean_states_per_eV_per_atom_in_ranges_from_the_fermi_level": {"−1.5 to 0 eV": 0.38, "−0.3 to 0 eV": 0.18, "0 to 0.3 eV": 0.37, "0 to 1.5 eV": 0.76}, "shares_at_the_fermi_level_percent": {"Sb 5p": 47, "Te 5p": 23, "Mn 3d": 20, "Sb 5s": 2, "Te 5s": 2, "the rest": 7}, "states_at_the_fermi_level_per_eV_per_atom_of_its_element": {"Mn 3d": 0.15, "Sb 5s": 0.015, "Sb 5p": 0.36, "Te 5s": 0.012, "Te 5p": 0.17}}, "structure": {"cell": {"a": 6.966, "b": 6.876, "c": 6.943, "beta": 106.64}, "sites": [["Mn", "4e", 0.2452, 0.0004, 0.2461], ["Sb", "4e", 0.359, 0.6323, 0.1435], ["Te", "4e", 0.1557, 0.12, 0.8427]], "relaxed_in": "r²SCAN+rVV10", "starting_structure": "a guess, made by putting other elements into another crystal's structure, and relaxing or resizing it with learned potentials"}, "ground_state": {"method": "r²SCAN+rVV10", "program": "our DFT code", "energy_above_hull_meV_per_atom": 122, "magnetic_order": "ferromagnetic"}, "notes_on_the_results": {"notes": ["Within 1.5 eV of the Fermi level the density of states, per eV and atom and averaged over about 0.1 eV, is highest (1.32) at +1.20 eV. Within 1.5 eV of the Fermi level it is lowest (0.14) at −0.25 eV."]}, "run_times": {"this_property": ["Our DFT code, r²SCAN+rVV10 single point with density of states (12 atoms, 180 k-points, 10×10×10 k-mesh for the density of states, spin-polarised): 2.7 min on 16 vCPUs (AMD EPYC)."]}}